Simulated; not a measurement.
{"capacitor": "A film of polar (Pca2₁) Hf₀.₅Zr₀.₅O₂ (001), 8 cation planes thick, at the polar bulk's lattice, between Ti-ended TiN(111) electrodes, polarised upwards, with one added O atom between cation planes 3 and 4", "model": "It's a periodic stack at 0 K, which starts as one domain with abrupt, coherent interfaces, though the search may move their outermost anions. One slab of the electrode joins the film's top to the next image's bottom, which shorts the capacitor. The cell's area is 79.2 Å², each plane has 6 of the film's cations, and the electrodes are strained onto it. The alloy is one ordered arrangement, with the same composition in every layer, so its gap can differ from a random alloy's. Unless a change is named, the film starts stoichiometric, with each face ending in half of a plane of O, one for each outermost cation. Polarisation is counted from the cubic fluorite's, with every O kept between its two planes of cations.", "method": "Plane-wave PAW DFT in VASP 6.6.1 at 520 eV, with 2 irreducible k-points, Gaussian smearing of 0.15 eV and no spin. For each face the learned potential PET-MAD proposed structures, from a basin-hopping search of the registry and the outermost atoms' places, at one orientation of the electrode. Where it found several low ones, they were ranked by three DFT steps each, in a film of 6 cation planes whose middle was held as in the bulk. The whole stack's atoms and its third cell vector were then relaxed in r²SCAN+rVV10, with PET-MAD proposing the steps. Every other method is a single point on that structure. In that relaxed stack PET-MAD tried 24 places for the atom. Its lowest was relaxed in r²SCAN+rVV10, as a neutral cell. The defect repeats every 79 Å² (1.3×10¹⁴ cm⁻²), with its nearest image 5.2 Å away. A defect can trade electrons with the electrodes, and a charged one is then a sheet of charge, which can cost more than a dilute one would. The O comes from O₂ at 0 K, with no zero-point energy or correction of the molecule's binding. Where atoms took each other's sites, the defect is given where it ended. The bands' shifts are those of the electrostatic potential at the cations. A barrier is the distance from the Fermi level to the film's band edge, extrapolated to its outermost cations along the straight line of the electrostatic potential at its middle's atoms, whose slope is the field. In a polar (001) fluorite that line is fitted with a tail from each face, which falls to 31% a plane, so its field is the one that the middle would have without the faces' distortions. r²SCAN+rVV10's edges are those of a crystal that repeats the film's middle, on a Γ-centred mesh and without spin–orbit coupling. A layer's offset is null where it lacks a fifth or more of the bulk's anions.", "known_errors": "These energies have no measured values to be checked against. Faces of nearly the same energy can have very different barriers, and the search can miss a lower one. Between HfO₂, Hf₀.₅Zr₀.₅O₂ and ZrO₂ on one electrode, beyond the usual shift between those films, 30% of the barriers differed by over 0.25 eV (14% of their mean), and the worst by 2.5 eV, which can reverse the change on switching. So such a difference may come from the face that was found, and not from the film or electrode.", "numerical_checks": "The relaxation took 10 DFT points, and left a largest force of 0.049 eV/Å. A single point with spin ended with moments of up to 0.31 µB, on Ti, and an energy 0.123 eV a cell lower.", "the_film's_bulk": {"lattice": "stress-free", "atoms_in_its_cell": 12, "that_cell's_r²SCAN+rVV10_edges_A": [5.245, 5.035, 5.057], "angles_deg": [90.0, 90.0, 90.0], "gaps_eV": {"r²SCAN+rVV10": 4.59, "PBEsol": 4.03, "LDA": 3.97, "RPBE": 4.14, "TASK": 5.33, "HSE06": 5.75}, "the_polar_phase's_r²SCAN+rVV10_polarisation_across_the_film_uC_per_cm2": 54.7, "its_PBEsol_optical_permittivity": 5.22}, "the_electrodes": {"crystal": "rock-salt TiN", "face": "Ti-ended TiN(111)", "r²SCAN+rVV10_bulk_a_b_c_A": [4.222, 4.222, 4.222], "principal_strains_to_fit_the_film_percent": [1.4, 1.2], "atomic_planes": 7, "atoms_in_its_first_plane": {"Ti": 10}}, "energy_to_make_it_eV": {"r²SCAN+rVV10": -3.12, "PBEsol": -2.77, "LDA": -3.17, "RPBE": -2.26, "the_methods_agree_in_sign": "yes", "PBEsol_on_a_finer_k-mesh": -2.78, "r²SCAN+rVV10_with_spin": -3.14}, "without_the_defect": {"outcome": "It stays polar, with 90% of the bulk's polarisation across its middle, though at a face it became distorted.", "r²SCAN+rVV10_barriers_at_the_bottom_and_top_eV": {"for_electrons": [0.93, 0.39], "for_holes": [3.65, 4.19]}, "r²SCAN+rVV10_upward_field_MV_per_cm": -3.1}, "r²SCAN+rVV10_surroundings": {"the_moved_or_added_atom": {"height_above_the_bottom_cation_plane_A": 7.07, "its_nearest_atoms_A": "Hf 2.08; Zr 2.09; Zr 2.11; O 2.33; O 2.43; O 2.44; O 2.45; O 2.55", "Bader_charge_e": -1.28}, "electrons_that_the_electrode's_own_atoms_gain_at_the_bottom_and_top_by_Bader": [-0.12, -0.07], "cation_planes_from_the_bottom": {"height_A": [0.0, 2.49, 5.0, 7.5, 10.05, 12.6, 15.13, 17.44], "cations'_offset_above_their_layer's_anions_A": [null, 0.32, 0.33, 0.23, 0.17, 0.18, 0.11, null], "that_offset_in_the_bulk_A": [0.29, 0.29, 0.29, 0.29, 0.29, 0.29, 0.29, 0.29], "states_at_the_Fermi_level_per_eV_and_cation": [0.19, 0.0078, 0.00078, 8.5e-05, 0.00026, 0.0054, 0.032, 0.27], "cations'_mean_Bader_charge_e": [2.24, 2.66, 2.66, 2.67, 2.67, 2.66, 2.55, 2.01], "that_offset_without_the_defect_A": [null, 0.25, 0.26, 0.26, 0.26, 0.26, 0.18, null], "the_defect's_shift_of_the_bands_against_the_Fermi_level_eV": [0.12, 0.39, 0.6, 0.62, 0.56, 0.42, 0.22, 0.06]}}, "r²SCAN+rVV10_structure": {"formula": "O97Hf24Zr24Ti40N30", "cell_A": [[5.245, 0.0, 0.0], [0.005, 15.105, 0.0], [0.996, -7.511, 30.0]], "only_these_atoms_are_printed": "those within 4.5 Å of the defect", "atoms_x_y_z_A": "O 1.98 1.60 3.07; O 1.26 3.92 3.65; O 3.90 3.51 3.68; Hf 5.10 14.93 4.95; Hf 5.13 4.92 4.95; Zr 2.47 2.51 5.02; O 3.24 0.63 5.32; O 0.51 1.66 5.42; O 3.40 5.90 5.72; O 1.39 4.11 6.18; O 4.13 3.59 6.24; O 4.03 13.59 6.29; O 1.36 14.04 6.30; O 2.28 2.04 7.07; Hf 0.30 2.57 7.39; Zr 2.78 0.04 7.45; Zr 2.85 4.77 7.54; O 4.62 0.91 8.13; O 3.85 13.74 8.79; O 1.29 3.80 8.81; O 3.92 3.50 8.86; O 1.15 13.73 8.87; O 1.80 0.92 9.06; Hf 0.06 15.09 9.95; Zr 2.53 2.47 10.17; O 3.59 0.98 11.04; O 0.78 1.53 11.08"}, "run_times": ["r²SCAN+rVV10 relaxation of the film's bulk crystal in VASP (12 atoms): 974 s on 32 vCPUs (AMD EPYC).", "r²SCAN+rVV10, PBEsol, LDA, RPBE, TASK band edges of the film's bulk crystal in VASP (12 atoms): 110 s on 32 vCPUs (AMD EPYC).", "HSE06 band edges of the film's bulk crystal in VASP (12 atoms): 2,856 s on 32 vCPUs (AMD EPYC).", "r²SCAN+rVV10 Berry phases and PBEsol optical permittivity of the film's bulk crystal in VASP (12 atoms): 1,084 s on 32 vCPUs (AMD EPYC).", "r²SCAN+rVV10 relaxation of an electrode's bulk crystal in VASP (8 atoms): 752 s on 16 vCPUs (AMD EPYC).", "r²SCAN+rVV10 relaxation and single points of a molecule in VASP (2 atoms): 313 s on 16 vCPUs (AMD EPYC).", "search for an interface's structure with the learned potential PET-MAD, 2 runs (142 atoms): 795 to 835 s each on 32 vCPUs (AMD EPYC).", "first relaxation of a capacitor with the learned potential PET-MAD, 8 runs (178 to 214 atoms): 18 to 47 s each on 8 vCPUs (AMD EPYC, Intel Xeon).", "r²SCAN+rVV10 relaxation of a capacitor in VASP, with steps from PET-MAD, 11 runs (178 to 215 atoms): 3,230 to 11,411 s each on 32 vCPUs (AMD EPYC, Intel Xeon).", "search for a defect's site with the learned potential PET-MAD (214 atoms): 169 s on 32 vCPUs (Intel Xeon).", "r²SCAN+rVV10 single point of a capacitor in VASP, with Bader charges by critic2, 2 runs (214 to 215 atoms): 2,504 to 4,219 s each on 32 vCPUs (AMD EPYC, Intel Xeon).", "PBEsol, LDA, RPBE single points of a capacitor in VASP, 2 runs (214 to 215 atoms): 2,857 to 4,263 s each on 32 vCPUs (AMD EPYC, Intel Xeon).", "PBEsol single point of a capacitor in VASP, 2 runs (214 to 215 atoms): 3,055 to 3,536 s each on 32 vCPUs (AMD EPYC).", "r²SCAN+rVV10 single point of a capacitor with spin in VASP, 2 runs (214 to 215 atoms): 5,934 to 6,273 s each on 32 vCPUs (AMD EPYC).", "TASK single point of a capacitor in VASP (214 atoms): 1,863 s on 32 vCPUs (AMD EPYC).", "r²SCAN+rVV10 band edges and Berry phase of a crystal that repeats the film's middle in VASP (12 atoms): 80 s on 32 vCPUs (AMD EPYC)."]}